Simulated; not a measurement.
{"series": "O replaced by 2 F, on a rearranged form of fluorinated hexagonal La₂O₃(0001), with F", "what_changes": "the coverage", "about": "These values are gathered from the members' own records, and the series may have further members that aren't given here. A pair of members is compared in the methods that have both. The methods disagree on it if two put it in opposite orders, each by more than any stated margin, and it's otherwise too close to tell if one is within that margin. Signs are counted likewise. A percentage is null where the mean size is within the margin. Agreement between methods doesn't show that they're right.", "quantities": [{"quantity": "the mean energy of O(surface) + 2 HF(g) → 2 F(surface) + H₂O(g), in eV", "methods_and_checks": ["r²SCAN+rVV10, on the lowest structures that a search on learned potentials and DFT's relaxations found. A mean or a change counts from the starting surface. RPBE, rev-vdW-DF2 and HSE06 are single points on the r²SCAN+rVV10 structures and lattice, and of those only rev-vdW-DF2 has dispersion. The cell keeps the untreated lattice, so a modified layer can be strained. Energies have no zero-point, thermal or spin–orbit terms, and none is a barrier. These values haven't been checked against measurements. The starting surface is a rearranged form, which a search with nothing added found below the surface as it was first made."], "members": [{"member": "0.8 per nm², or 1/9 for each (1×1) cell of the unreconstructed face", "note": "Back bonds broken in the cell, besides those of the atoms that were exchanged: 0. Added atoms that lie beneath a neighbour: 2.", "r²SCAN+rVV10": -1.95, "RPBE": -1.08, "rev-vdW-DF2": -1.62, "HSE06": -1.55}, {"member": "1.7 per nm², or 2/9 for each (1×1) cell of the unreconstructed face", "note": "Back bonds broken in the cell, besides those of the atoms that were exchanged: 0. Added atoms that lie beneath a neighbour: 2.", "r²SCAN+rVV10": -2.18, "RPBE": -1.45, "rev-vdW-DF2": -1.87, "HSE06": -1.87}, {"member": "2.5 per nm², or 1/3 for each (1×1) cell of the unreconstructed face", "note": "Back bonds broken in the cell, besides those of the atoms that were exchanged: 1 (1 of them to the starting surface's bridging OH, NHₓ or F). Added atoms that lie beneath a neighbour: 5.", "r²SCAN+rVV10": -2.36, "RPBE": -1.6, "rev-vdW-DF2": -2.05, "HSE06": -2.03}, {"member": "3.3 per nm², or 4/9 for each (1×1) cell of the unreconstructed face", "note": "Back bonds broken in the cell, besides those of the atoms that were exchanged: 12 (6 of them to the starting surface's bridging OH, NHₓ or F). Added atoms that lie beneath a neighbour: 5. New bonds among the surface's own atoms: 6 La–F and 6 La–O. Its own record lists a doubt.", "r²SCAN+rVV10": -2.44, "RPBE": -1.67, "rev-vdW-DF2": -2.12, "HSE06": -2.12}, {"member": "5.0 per nm², or 2/3 for each (1×1) cell of the unreconstructed face", "note": "Back bonds broken in the cell, besides those of the atoms that were exchanged: 0. Added atoms that lie beneath a neighbour: 6.", "r²SCAN+rVV10": -2.49, "RPBE": -1.82, "rev-vdW-DF2": -2.2, "HSE06": -2.21}], "agreement": {"margin": 0.03, "all methods": {"on_each_member's_sign": {"agree": 5, "disagree": 0}, "on_each_pair's_order": {"agree": 10, "disagree": 0}}, "RPBE against r²SCAN+rVV10": {"on_each_member's_sign": {"agree": 5, "disagree": 0}, "on_each_pair's_order": {"agree": 10, "disagree": 0}, "mean_difference": 0.76, "mean_absolute_difference_as_percent_of_the_mean_size": 33.3, "mean_absolute_difference_in_changes_between_members_as_percent_of_their_mean_size": 32.8}, "rev-vdW-DF2 against r²SCAN+rVV10": {"on_each_member's_sign": {"agree": 5, "disagree": 0}, "on_each_pair's_order": {"agree": 10, "disagree": 0}, "mean_difference": 0.312, "mean_absolute_difference_as_percent_of_the_mean_size": 13.7, "mean_absolute_difference_in_changes_between_members_as_percent_of_their_mean_size": 6.7}, "HSE06 against r²SCAN+rVV10": {"on_each_member's_sign": {"agree": 5, "disagree": 0}, "on_each_pair's_order": {"agree": 10, "disagree": 0}, "mean_difference": 0.328, "mean_absolute_difference_as_percent_of_the_mean_size": 14.4, "mean_absolute_difference_in_changes_between_members_as_percent_of_their_mean_size": 19.4}}}, {"quantity": "the rise of the vacuum level over the slab's inside, in eV", "methods_and_checks": ["r²SCAN+rVV10, on the lowest structures that a search on learned potentials and DFT's relaxations found. A mean or a change counts from the starting surface. RPBE, rev-vdW-DF2 and HSE06 are single points on the r²SCAN+rVV10 structures and lattice, and of those only rev-vdW-DF2 has dispersion. The cell keeps the untreated lattice, so a modified layer can be strained. Energies have no zero-point, thermal or spin–orbit terms, and none is a barrier. These values haven't been checked against measurements. The starting surface is a rearranged form, which a search with nothing added found below the surface as it was first made. A rebuilt layer's shift of levels depends on the structure that its search ended in, which all the methods share. In 76 such layers a second search moved it by a mean 22% (0.24 eV) in r²SCAN+rVV10, and by up to 2 eV, with a change of sign. It moved 78 plain overlayers' shifts by a mean 4%, and seven of those by 0.05 to 0.5 eV."], "members": [{"member": "0.8 per nm², or 1/9 for each (1×1) cell of the unreconstructed face", "r²SCAN+rVV10": 0.01, "RPBE": 0.02, "rev-vdW-DF2": 0.02, "HSE06": 0.0}, {"member": "1.7 per nm², or 2/9 for each (1×1) cell of the unreconstructed face", "r²SCAN+rVV10": 0.32, "RPBE": 0.3, "rev-vdW-DF2": 0.31, "HSE06": 0.34}, {"member": "2.5 per nm², or 1/3 for each (1×1) cell of the unreconstructed face", "r²SCAN+rVV10": 0.17, "RPBE": 0.17, "rev-vdW-DF2": 0.17, "HSE06": 0.18}, {"member": "3.3 per nm², or 4/9 for each (1×1) cell of the unreconstructed face", "note": "Its own record lists a doubt.", "r²SCAN+rVV10": 0.39, "RPBE": 0.34, "rev-vdW-DF2": 0.37, "HSE06": 0.41}, {"member": "5.0 per nm², or 2/3 for each (1×1) cell of the unreconstructed face", "r²SCAN+rVV10": 0.63, "RPBE": 0.59, "rev-vdW-DF2": 0.6, "HSE06": 0.66}], "agreement": {"margin": 0.03, "all methods": {"on_each_member's_sign": {"agree": 4, "disagree": 0, "too_close_to_tell": 1}, "on_each_pair's_order": {"agree": 10, "disagree": 0}}, "RPBE against r²SCAN+rVV10": {"on_each_member's_sign": {"agree": 4, "disagree": 0, "too_close_to_tell": 1}, "on_each_pair's_order": {"agree": 10, "disagree": 0}, "mean_difference": -0.02, "mean_absolute_difference_as_percent_of_the_mean_size": 7.9, "mean_absolute_difference_in_changes_between_members_as_percent_of_their_mean_size": 11.0}, "rev-vdW-DF2 against r²SCAN+rVV10": {"on_each_member's_sign": {"agree": 4, "disagree": 0, "too_close_to_tell": 1}, "on_each_pair's_order": {"agree": 10, "disagree": 0}, "mean_difference": -0.01, "mean_absolute_difference_as_percent_of_the_mean_size": 4.6, "mean_absolute_difference_in_changes_between_members_as_percent_of_their_mean_size": 6.8}, "HSE06 against r²SCAN+rVV10": {"on_each_member's_sign": {"agree": 4, "disagree": 0, "too_close_to_tell": 1}, "on_each_pair's_order": {"agree": 10, "disagree": 0}, "mean_difference": 0.014, "mean_absolute_difference_as_percent_of_the_mean_size": 5.9, "mean_absolute_difference_in_changes_between_members_as_percent_of_their_mean_size": 6.2}}}, {"quantity": "the energy to take off LaF₃(g), in eV", "methods_and_checks": ["r²SCAN+rVV10. Each value is one local removal from the lowest structure that a search found, with ligands from within 5 Å. What stays behind was only relaxed, so a value is an upper bound, and can jump by several eV between members with the atom that was within reach and how well its hole heals. All the methods share those structures, so their agreement doesn't make such a jump a trend in etching. None has been checked against a measurement. RPBE, rev-vdW-DF2 and HSE06 are single points on the r²SCAN+rVV10 structures and lattice, and of those only rev-vdW-DF2 has dispersion. The cell keeps the untreated lattice, so a modified layer can be strained. Energies have no zero-point, thermal or spin–orbit terms, and none is a barrier."], "members": [{"member": "0.8 per nm², or 1/9 for each (1×1) cell of the unreconstructed face", "note": "Bonds cut: 10 La–F and 2 La–O. It had 3 of its 3 ligands already.", "r²SCAN+rVV10": 6.68, "RPBE": 3.51, "rev-vdW-DF2": 5.78, "HSE06": 5.22}, {"member": "1.7 per nm², or 2/9 for each (1×1) cell of the unreconstructed face", "note": "Bonds cut: 1 La–O and 9 La–F. It had 3 of its 3 ligands already.", "r²SCAN+rVV10": 5.69, "RPBE": 2.4, "rev-vdW-DF2": 4.76, "HSE06": 4.22}, {"member": "2.5 per nm², or 1/3 for each (1×1) cell of the unreconstructed face", "note": "Bonds cut: 11 La–F and 1 La–O. It had 3 of its 3 ligands already.", "r²SCAN+rVV10": 5.26, "RPBE": 1.62, "rev-vdW-DF2": 4.24, "HSE06": 3.57}, {"member": "3.3 per nm², or 4/9 for each (1×1) cell of the unreconstructed face", "note": "Bonds cut: 11 La–F. It had 3 of its 3 ligands already. Its own record lists a doubt.", "r²SCAN+rVV10": 5.48, "RPBE": 2.07, "rev-vdW-DF2": 4.5, "HSE06": 3.91}, {"member": "5.0 per nm², or 2/3 for each (1×1) cell of the unreconstructed face", "note": "Bonds cut: 10 La–F. It had 3 of its 3 ligands already.", "r²SCAN+rVV10": 5.66, "RPBE": 2.58, "rev-vdW-DF2": 4.8, "HSE06": 4.24}], "agreement": {"margin": 0.03, "all methods": {"on_each_member's_sign": {"agree": 5, "disagree": 0}, "on_each_pair's_order": {"agree": 9, "disagree": 0, "too_close_to_tell": 1}}, "RPBE against r²SCAN+rVV10": {"on_each_member's_sign": {"agree": 5, "disagree": 0}, "on_each_pair's_order": {"agree": 9, "disagree": 0, "too_close_to_tell": 1}, "mean_difference": -3.32, "mean_absolute_difference_as_percent_of_the_mean_size": 57.7, "mean_absolute_difference_in_changes_between_members_as_percent_of_their_mean_size": 44.6}, "rev-vdW-DF2 against r²SCAN+rVV10": {"on_each_member's_sign": {"agree": 5, "disagree": 0}, "on_each_pair's_order": {"agree": 9, "disagree": 0, "too_close_to_tell": 1}, "mean_difference": -0.938, "mean_absolute_difference_as_percent_of_the_mean_size": 16.3, "mean_absolute_difference_in_changes_between_members_as_percent_of_their_mean_size": 13.1}, "HSE06 against r²SCAN+rVV10": {"on_each_member's_sign": {"agree": 5, "disagree": 0}, "on_each_pair's_order": {"agree": 9, "disagree": 0, "too_close_to_tell": 1}, "mean_difference": -1.52, "mean_absolute_difference_as_percent_of_the_mean_size": 26.5, "mean_absolute_difference_in_changes_between_members_as_percent_of_their_mean_size": 21.3}}}]}